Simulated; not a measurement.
{"series": "Adsorption of CH4 on the H-ended close-packed faces of group IV", "what_changes": "the crystal", "about": "These values are gathered from the members' own records, and the series may have further members that aren't given here. A pair of members is compared in the methods that have both. The methods disagree on it if two put it in opposite orders, each by more than any stated margin, and it's otherwise too close to tell if one is within that margin. Signs are counted likewise. A percentage is null where the mean size is within the margin. Agreement between methods doesn't show that they're right.", "quantities": [{"quantity": "adsorption energy, in eV", "methods_and_checks": ["Plane-wave PAW DFT, with one adsorbate in a periodic slab's cell. A learned potential proposed the poses, r²SCAN+rVV10 relaxed the best, and the other functionals took its lowest structure, which they relaxed again on metals and left as it was elsewhere, so another form may be lower in them. Each value is for the lowest structure found in which the adsorbate stays whole, counted from the clean slab and the free adsorbate, and is negative for binding. A member that reacted in every start, or in effect in its lowest structure, is missing. Reactions weren't searched for and no barrier was calculated, so a member with no remark on a lower product may be only metastable too. Members can also differ in their cell, as each one's coverage shows, and unlike surfaces in their slab's thickness and in how fully they're ended."], "members": [{"member": "diamond(111), with one H on each top C atom", "note": "1.1 per nm²; no bond to the surface; its class is unchecked against measurements", "r²SCAN+rVV10": -0.12, "rev-vdW-DF2": -0.1, "RPBE-D3": -0.12, "HSE06-D3": -0.13, "ωB97M-V": -0.14}, {"member": "4H-SiC(000-1), with one H on each top C atom", "note": "1.0 per nm²; no bond to the surface; its class is unchecked against measurements", "r²SCAN+rVV10": -0.11, "rev-vdW-DF2": -0.11, "RPBE-D3": -0.15, "HSE06-D3": -0.15, "ωB97M-V": -0.13}, {"member": "4H-SiC(0001), with one H on each top Si atom", "note": "1.0 per nm²; no bond to the surface; its class is unchecked against measurements", "r²SCAN+rVV10": -0.09, "rev-vdW-DF2": -0.09, "RPBE-D3": -0.11, "HSE06-D3": -0.13, "ωB97M-V": -0.11}, {"member": "Si(111), with one H on each top Si atom", "note": "0.9 per nm²; no bond to the surface; its class is unchecked against measurements", "r²SCAN+rVV10": -0.08, "rev-vdW-DF2": -0.09, "RPBE-D3": -0.1, "HSE06-D3": -0.12, "ωB97M-V": -0.11}, {"member": "Ge(111), with one H on each top Ge atom", "note": "0.8 per nm²; no bond to the surface; its class is unchecked against measurements", "r²SCAN+rVV10": -0.09, "rev-vdW-DF2": -0.09, "RPBE-D3": -0.11, "HSE06-D3": -0.12, "ωB97M-V": -0.11}], "agreement": {"margin": 0.05, "all methods": {"on_each_member's_sign": {"agree": 5, "disagree": 0}, "on_each_pair's_order": {"agree": 0, "disagree": 0, "too_close_to_tell": 10}}, "rev-vdW-DF2 against r²SCAN+rVV10": {"on_each_member's_sign": {"agree": 5, "disagree": 0}, "on_each_pair's_order": {"agree": 0, "disagree": 0, "too_close_to_tell": 10}, "mean_difference": 0.002, "mean_absolute_difference_as_percent_of_the_mean_size": 6.1, "mean_absolute_difference_in_changes_between_members_as_percent_of_their_mean_size": null}, "RPBE-D3 against r²SCAN+rVV10": {"on_each_member's_sign": {"agree": 5, "disagree": 0}, "on_each_pair's_order": {"agree": 0, "disagree": 0, "too_close_to_tell": 10}, "mean_difference": -0.02, "mean_absolute_difference_as_percent_of_the_mean_size": 20.4, "mean_absolute_difference_in_changes_between_members_as_percent_of_their_mean_size": null}, "HSE06-D3 against r²SCAN+rVV10": {"on_each_member's_sign": {"agree": 5, "disagree": 0}, "on_each_pair's_order": {"agree": 0, "disagree": 0, "too_close_to_tell": 10}, "mean_difference": -0.032, "mean_absolute_difference_as_percent_of_the_mean_size": 32.7, "mean_absolute_difference_in_changes_between_members_as_percent_of_their_mean_size": null}, "ωB97M-V against r²SCAN+rVV10": {"on_each_member's_sign": {"agree": 5, "disagree": 0}, "on_each_pair's_order": {"agree": 0, "disagree": 0, "too_close_to_tell": 10}, "mean_difference": -0.022, "mean_absolute_difference_as_percent_of_the_mean_size": 22.4, "mean_absolute_difference_in_changes_between_members_as_percent_of_their_mean_size": null}}}]}